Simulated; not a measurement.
{"title": "Diffusion of He through CoSi₂, as an interstitial", "series": ["He in silicides, between the sites", "Light impurities in CoSi₂, between the sites"], "method": "Plane-wave PAW DFT in VASP 6.6.1, in a neutral periodic cell of the ideal crystal, of fixed size, with no spin–orbit coupling. The supercells have no spin, though PBEsol tested the guest's main structures for a moment. The learned potentials PET-MAD-S 1.6 and PET-OMAD-S 1.0 proposed structures and shaped the optimiser's steps, and give none of the values. r²SCAN relaxed them with quicker settings: a coarse 2×2×2 k-mesh, a smearing of 0.2 eV, a cutoff of 400 eV, and softer PAW datasets, some with fewer semicore shells. Those also gave the guest's force constants, by central differences with the host held still. Its final energies are single points at 500 eV, with the recommended or harder datasets, on a 4×4×4 mesh in the coarse mesh's density (Harris's energy), extrapolated from a smearing of 0.1 eV to none. For those each structure was given any symmetry that it had within 0.1 Å, and stretched to those datasets' lattice, which was relaxed at 800 eV. r²SCAN+rVV10, PBEsol and RPBE gave single points at those structures on the coarse mesh, stretched to each one's own lattice (for r²SCAN+rVV10 only to first order, by the pressure), and take r²SCAN's correction for the mesh and its force constants. Each relaxed its own gases and elements.", "search": "Between them the potentials found 21 forms and tried 118 paths. r²SCAN's runs on those that could matter numbered 22 for single points, 1 for relaxations and 1 for searches for saddles. Each new saddle that converged was followed down to its ends. Twenty random cases were searched again, harder and from another seed but with the same potentials. They gave no path that was over 0.02 eV (1%) lower. The guest may push out a host atom that stays near, but the crystal has no other defect. In a real film, grain boundaries are often much faster than the lattice.", "definitions": "A migration barrier is the highest saddle of the lowest path found on which the guest can travel without end in those directions, over its lowest form. Directions are on the conventional cell's three axes. The diffusivity is a lone interstitial's, from harmonic transition-state theory for each hop found, summed over the crystal's network of them. It counts only the guest's own vibrations, and leaves out the host's, tunnelling, recrossing, expansion, melting and changes of phase. The theory fails where a barrier is under a few kT, and an error of 0.1 eV is 0.75 decades at 400 °C. The activation energy and D₀ are those of the tangent to ln D against 1/kT. The permeability is the interstitials' steady flux times a film's thickness, with 1 bar of each named gas on one side and no guest on the other. It assumes a dilute solution, surfaces in equilibrium with the gases, and that no compound of the guest forms, so under a reactive gas it's only a coefficient, to be scaled down to the guest's real activity. A relaxation volume is the defect's swelling of the crystal at a fixed shape: the rise in the cell's pressure times its volume, over the bulk modulus for an even scaling of the perfect crystal. A free crystal's can differ much where the crystal is anisotropic or its atoms shift under pressure, and a small one even in sign. The strain energy is roughly what the even swelling would release, and hasn't been taken off.", "known_errors": "We found no sound measurement for this sort of guest and host, so these values are unchecked. In tests, a still finer mesh moved barriers by up to 0.04 eV (3%) in eight cases, harder datasets at 600 eV by up to 0.01 eV (1%) in six, and a self-consistent density by as much in five. The fine mesh's own correction can be 0.2 eV (about 10%), so the path that the coarse one chose may not be quite the lowest. The cell's size wasn't tested. Relaxation volumes come from the coarse mesh, and were up to 12% off for five interstitials, and probably about 20% for copper's vacancy, though one doubtful test gave 50%. A hop that seemed to lie well under the highest had only one single point, which can miss its top.", "host": {"name": "CoSi₂", "structure": "fluorite", "space_group": "Fm-3m (225)", "r²SCAN lattice constants, Å": [5.314, 5.314, 5.314], "r²SCAN bulk modulus, under a uniform stretch with no relaxation, GPa": 198, "supercell": "192 sites, about 15 Å or more from their images", "formation energy, eV per atom": {"r²SCAN": -0.42, "r²SCAN+rVV10": -0.43, "PBEsol": -0.58, "RPBE": -0.42}, "r²SCAN mean Bader charges, e": {"Co": -1.23, "Si": 0.62}}, "values": {"migration barrier in all three dimensions, eV": {"static": {"r²SCAN": 2.46, "r²SCAN+rVV10": 2.48, "PBEsol": 2.47, "RPBE": 2.22}, "with zero-point energies": {"r²SCAN": 2.44, "r²SCAN+rVV10": 2.47, "PBEsol": 2.46, "RPBE": 2.21}}, "agreement": "r²SCAN, r²SCAN+rVV10, PBEsol and RPBE put the lowest static barrier from 2.22 to 2.48 eV, a spread of 11% of r²SCAN's value.", "diffusivity": {"log₁₀ D, with D in m²/s": {"100 °C": {"r²SCAN": -38.7, "r²SCAN+rVV10": -39.0, "PBEsol": -38.9, "RPBE": -35.5}, "400 °C": {"r²SCAN": -23.9, "r²SCAN+rVV10": -24.1, "PBEsol": -24.0, "RPBE": -22.2}, "800 °C": {"r²SCAN": -17.1, "r²SCAN+rVV10": -17.2, "PBEsol": -17.1, "RPBE": -16.0}}, "activation energy at 400 °C, eV": {"r²SCAN": 2.45, "r²SCAN+rVV10": 2.48, "PBEsol": 2.47, "RPBE": 2.22}, "log₁₀ D₀ at 400 °C, with D₀ in m²/s": {"r²SCAN": -5.5, "r²SCAN+rVV10": -5.5, "PBEsol": -5.5, "RPBE": -5.5}}, "log₁₀ of the permeability, in atoms m⁻¹ s⁻¹": {"under He": {"100 °C": {"r²SCAN": -45.4, "r²SCAN+rVV10": -45.2, "PBEsol": -42.1, "RPBE": -42.5}, "400 °C": {"r²SCAN": -17.9, "r²SCAN+rVV10": -17.8, "PBEsol": -16.1, "RPBE": -16.3}, "800 °C": {"r²SCAN": -5.1, "r²SCAN+rVV10": -5.1, "PBEsol": -4.0, "RPBE": -4.1}}}}, "the lowest form, in r²SCAN": {"form": "The guest lies 2.3 Å from the nearest site, which is one of Si.", "guest's nearest atoms' distances, Å": {"Si": [2.34, 2.34, 2.34, 2.34, 2.34, 2.34, 2.34, 2.34], "Co": [2.67, 2.67, 2.67, 2.67, 2.67, 2.67]}, "guest's Bader charge, e": -0.12, "guest's Bader volume, Å³": 4.0, "quanta of the guest's vibrations, meV": [87, 87, 87], "relaxation volume, Å³": 3.8, "strain energy of the fixed cell, eV": 0.0, "atoms around the guest (x y z from it, Å)": "Si -1.35 -1.35 -1.35; Si -1.35 1.35 1.35; Si 1.35 -1.35 1.35; Si 1.35 1.35 1.35; Si 1.35 -1.35 -1.35; Si -1.35 1.35 -1.35; Si 1.35 1.35 -1.35; Si -1.35 -1.35 1.35; Co -2.67 0.00 0.00; Co 0.00 -2.67 0.00; Co 0.00 0.00 2.67; Co 0.00 0.00 -2.67; Co 0.00 2.67 0.00; Co 2.67 0.00 0.00"}, "the highest saddle for travel in all three dimensions, in r²SCAN": {"on a hop in which": "an atom of Co moves 2.54 Å", "form": "The guest lies 2.26 Å from the nearest site, which is one of Si. Site with no atom of its own within 0.7 Å: Co (2.6 Å from the guest). An atom of Co (2.9 Å from the guest) lies off the sites, or shares one.", "guest's nearest atoms' distances, Å": {"Si": [2.33, 2.33, 2.34, 2.34, 2.37, 2.37, 2.41, 2.41], "Co": [2.63, 2.64, 2.71, 2.72, 2.72, 2.91]}, "guest's Bader charge, e": -0.12, "guest's Bader volume, Å³": 4.2, "quanta of the guest's vibrations, meV": [78, 88, 90], "relaxation volume, Å³": 9.8, "strain energy of the fixed cell, eV": 0.02, "atoms around the guest (x y z from it, Å)": "Si -1.38 1.26 1.41; Si -1.38 1.26 -1.41; Si 1.34 1.08 -1.57; Si 1.34 1.08 1.57; Si 1.32 -1.42 1.36; Si 1.32 -1.42 -1.36; Si -1.38 -1.42 1.36; Si -1.38 -1.42 -1.36; Co 2.62 0.06 0.00; Co -2.64 0.00 0.00; Co -0.02 -2.71 0.00; Co -0.07 -0.09 -2.71; Co -0.07 -0.09 2.71; Co 1.29 2.60 0.00"}, "path": {"about": "These hops can be repeated without end, with any steps between forms that differ by under 0.35 Å, which are taken to have no barrier and aren't listed. Energies here are r²SCAN's with the quicker settings, which can be 0.1 eV or more off, over form A, which is the lowest. A form with no energy wasn't fully relaxed in DFT, and its shape may be a learned potential's.", "forms": {"A": {"energy, eV": 0.0, "form": "The guest lies 2.3 Å from the nearest site, which is one of Si.", "guest's nearest atoms' distances, Å": {"Si": [2.34, 2.34, 2.34, 2.34, 2.34, 2.34, 2.34, 2.34], "Co": [2.67, 2.67, 2.67, 2.67, 2.67, 2.67]}}, "B": {"energy, eV": null, "form": "The guest lies 2.25 Å from the nearest site, which is one of Si. Site with no atom of its own within 0.7 Å: Co (2.6 Å from the guest). An atom of Co (3.6 Å from the guest) lies off the sites, or shares one.", "guest's nearest atoms' distances, Å": {"Si": [2.33, 2.34, 2.36, 2.36, 2.4, 2.4, 2.41, 2.41], "Co": [2.66, 2.66, 2.67, 2.67, 2.72]}}, "C": {"energy, eV": null, "form": "The guest is on a site of Co, 0.34 Å from its centre. An atom of Co (2.5 Å from the guest) lies off the sites, or shares one.", "guest's nearest atoms' distances, Å": {"Si": [2.28, 2.32, 2.32, 2.34, 2.49, 2.52, 2.53, 2.57], "Co": [2.53]}}}, "hops": [{"from": "A", "to": "B", "in which": "an atom of Co moves 2.54 Å", "top, eV": 2.42}, {"from": "B", "to": "C", "top, eV": null, "note": "No saddle was shown to join these forms. The path is a learned potential's or a straight one, which DFT checked only by single points."}, {"from": "C", "to": "B", "top, eV": null, "note": "No saddle was shown to join these forms. The path is a learned potential's or a straight one, which DFT checked only by single points."}, {"from": "B", "to": "A", "in which": "an atom of Co moves 2.54 Å", "top, eV": 2.42}]}, "notes_on_the_results": {"doubts": ["At a limiting saddle it's mostly the host's atoms that move, so its prefactor assumes a quantum of 20 meV for them."]}, "run_times": ["a perfect crystal, relaxed in r²SCAN in VASP, 4 runs (2 to 3 atoms): 62 to 189 s each on 32 vCPUs (AMD EPYC, Intel Xeon).", "a perfect crystal, relaxed in PBEsol in VASP, 3 runs (2 to 3 atoms): 34 to 140 s each on 32 vCPUs (AMD EPYC).", "a perfect crystal, relaxed in RPBE in VASP, 3 runs (2 to 3 atoms): 33 to 172 s each on 32 vCPUs (AMD EPYC, Intel Xeon).", "a perfect crystal, relaxed in r²SCAN+rVV10 in VASP, 3 runs (2 to 3 atoms): 77 to 237 s each on 32 vCPUs (AMD EPYC, Intel Xeon).", "a reference gas, relaxed in r²SCAN in VASP, with its vibrations (1 atoms): 48 s on 16 vCPUs (AMD EPYC).", "a reference gas, relaxed in PBEsol in VASP, with its vibrations (1 atoms): 33 s on 16 vCPUs (AMD EPYC).", "a reference gas, relaxed in RPBE in VASP, with its vibrations (1 atoms): 43 s on 16 vCPUs (AMD EPYC).", "a reference gas, relaxed in r²SCAN+rVV10 in VASP, with its vibrations (1 atoms): 65 s on 16 vCPUs (AMD EPYC).", "single points in r²SCAN and r²SCAN+rVV10 in VASP, with Bader charges by critic2, and r²SCAN's levels on the fine mesh, 3 runs (192 to 193 atoms): 6,969 to 20,289 s each on 32 vCPUs (AMD EPYC, Intel Xeon).", "a PBEsol single point in VASP, on the coarse mesh, 3 runs (192 to 193 atoms): 1,694 to 2,766 s each on 16 vCPUs (AMD EPYC).", "a RPBE single point in VASP, on the coarse mesh, 3 runs (192 to 193 atoms): 2,074 to 2,104 s each on 16 vCPUs (AMD EPYC, Intel Xeon).", "a search with a learned potential, with no result as it ran out of memory: 59 s on 8 vCPUs (AMD EPYC).", "a search for forms and paths with the learned potential PET-MAD-S 1.6, which only proposes structures (193 atoms): 2,017 s on 32 vCPUs (Intel Xeon).", "a search for forms and paths with the learned potential PET-OMAD-S 1.0, which only proposes structures (193 atoms): 1,959 s on 8 vCPUs (AMD EPYC).", "the choice of the next runs, with any further paths from the learned potential PET-MAD-S 1.6, 7 runs: 3 to 6 s each on 4 vCPUs (AMD EPYC, Intel Xeon).", "a r²SCAN single point in VASP, to screen a proposed structure, 22 runs (193 atoms): 1,715 to 10,112 s each on 16 vCPUs (AMD EPYC, Intel Xeon).", "a r²SCAN relaxation in VASP, with the guest's force constants (193 atoms): 5,142 s on 32 vCPUs (Intel Xeon).", "a r²SCAN search for a saddle in VASP, with the guest's force constants and a descent to its ends (193 atoms): 27,027 s on 32 vCPUs (AMD EPYC).", "PBEsol single points in VASP, with and without spin, 2 runs (193 atoms): 5,152 to 6,043 s each on 16 vCPUs (AMD EPYC).", "a single point in VASP, with no result as it stopped with an error: 32,591 s on 32 vCPUs (AMD EPYC)."]}